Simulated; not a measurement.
{"formula": "Sr2Ca3P4", "space_group": "P2_1/c", "property": "Bader charges", "method": {"name": "r²SCAN, with Bader's analysis of the density", "program": "our DFT code", "known_error": "In our tests on over 100 crystals, our DFT code's and VASP's mean charges of an element differed by 0.01 e in the median, and by about 0.3 e at most, in perchlorates, where our DFT code's match a calculation with all the electrons."}, "notes": ["Sites are numbered by element in the order of the structure's list, and are given only where an element's atoms differ by 0.05 e or more.", "A Bader charge is not an oxidation state: in a salt it's usually smaller, and in an alloy it also counts how the atoms share the space.", "Our own script averages the atoms' charges, and gives any maximum of the density on a bond between two like atoms of a non-metal or metalloid to those atoms.", "The remaining notes are on the crystal's structure and ground state.", "The gap in r²SCAN is typically 20 to 30% too narrow, by our tests."], "values": {"mean_charges_e": {"Sr": 1.4, "Ca": 1.4, "P": -1.75}, "charges_of_unlike_sites_e": {"P1": -1.44, "P2": -2.05}, "mean_basin_volumes_Å3": {"Sr": 19.6, "Ca": 14.4, "P": 35.5}}, "structure": {"cell": {"a": 8.281, "b": 7.725, "c": 7.675, "beta": 113.98}, "sites": [["Sr", "4e", 0.3084, 0.1805, 0.4505], ["Ca", "2a", 0, 0, 0], ["Ca", "4e", 0.2844, 0.6518, 0.2859], ["P", "4e", 0.0054, 0.106, 0.6074], ["P", "4e", 0.3939, 0.5364, 0.6762]], "relaxed_in": "r²SCAN", "starting_structure": "a guess, made by putting other elements into another crystal's structure, and relaxing or resizing it with learned potentials"}, "ground_state": {"method": "r²SCAN", "program": "our DFT code", "energy_above_hull_meV_per_atom": 0, "magnetic_order": "none"}, "run_times": {"this_property": ["Our DFT code, r²SCAN single point with Bader charges (18 atoms, 90 k-points): 12 s on 16 vCPUs (AMD EPYC)."]}}